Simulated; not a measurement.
{"formula": "Fr2KYCl6", "space_group": "Fm-3m", "property": "orbital make-up of the electronic states", "method": {"name": "r²SCAN+rVV10, with Löwdin's projections of the states", "program": "our DFT code", "known_error": "In our tests on 61 crystals, our DFT code and VASP agreed within 0.05 eV on a centre and 1 point on a share nine times in ten, but another choice of orbitals often changes a share by 10 to 60% of itself, and typically moves a centre by 0.1 eV, or by 0.3 for an early metal's d and 0.7 for a metal's p."}, "notes": ["Our DFT code projects the states on free atoms' orbitals, made orthogonal by Löwdin's method, and our own script averages over energy, so counts and shares are approximate.", "A shell's centre is the mean energy of the middle 80% of its filled states, over all its element's atoms, and its marks are the means around their 10% and 90% points. Its count includes its share of the bonds, so a formally empty shell has one too.", "Energies are from the valence-band top, and states are counted down to −17 eV. A shell may have gaps between its marks, so its centre is a mean and needn't be a level. Weight in a distant band can pull a mark far out, and the centre too.", "The shares of the highest filled and the lowest empty state are means over any states that are degenerate with them. Those within 0.3 eV can differ, since a flatter band nearby can outweigh that state.", "The rest of the states lies in shells that aren't named, such as most elements' outer s, or in no orbital, as between the atoms. At the lowest empty state it is so large that the named shells are a poor description. Most metals' empty p shells aren't projected on, so their neighbours' counts and shares take in part of that weight.", "The d shell of Y is wide enough to take in part of the neighbours' states, so its weight in the filled states can be too high.", "The values leave out spin–orbit coupling.", "The remaining notes are on the crystal's structure and ground state.", "Nearly all the compounds of Fr from which the hull is built are copies of like elements' compounds, so a missing competing phase is likelier than usual.", "The gap of a halide in r²SCAN+rVV10 is typically 25 to 35% too narrow, by our tests."], "structure": {"cell": {"a": 11.109}, "sites": [["Fr", "8c", 0.25, 0.25, 0.25], ["K", "4a", 0, 0, 0], ["Y", "4b", 0.5, 0.5, 0.5], ["Cl", "24e", 0.2644, 0, 0]], "relaxed_in": "r²SCAN+rVV10", "starting_structure": "a guess, made by putting other elements into another crystal's structure, with its cell estimated from like compounds, by learned potentials and a fit to DFT's volumes"}, "values": {"filled_shells": {"K 3p": {"electrons_per_atom": 6.0, "centre_eV": -10.65, "lower_mark_eV": -10.8, "upper_mark_eV": -10.6}, "Y 4d": {"electrons_per_atom": 1.7, "centre_eV": null, "lower_mark_eV": null, "upper_mark_eV": -1.2}, "Cl 3p": {"electrons_per_atom": 5.6, "centre_eV": -0.85, "lower_mark_eV": -1.7, "upper_mark_eV": -0.2}}, "shares_within_0.3_eV_of_the_valence_band_top_percent": {"Cl 3p": 99, "the rest": 1}, "shares_within_0.3_eV_of_the_conduction_band_bottom_percent": {"Y 4d": 74, "Cl 3p": 8, "the rest": 18}, "shares_of_the_highest_filled_state_percent": {"Cl 3p": 100}, "shares_of_the_lowest_empty_state_percent": {"the rest": 100}}, "ground_state": {"method": "r²SCAN+rVV10", "program": "our DFT code", "energy_above_hull_meV_per_atom": 0, "magnetic_order": "none"}, "notes_on_the_results": {"notes": ["Part of Y 4d lies far down, among the s bands, which pull its lower mark down to −13.1 eV, and can pull its centre too, which comes out at −3.03 eV, so neither is given as a value.", "The highest energy at which K 3p holds most of the states is −10.63 eV, and the next band begins 5.65 eV above that."]}, "run_times": {"this_property": ["Our DFT code, r²SCAN+rVV10 single point with density of states (10 atoms, 4×4×4 k-mesh, 9×9×9 k-mesh for the density of states): 35 s on 16 vCPUs (Intel Xeon)."]}}